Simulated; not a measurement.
{"reaction": "WF6 + BH3 → WHF5 + BH2F", "what": "Exchange of ligands in the gas: F on W changes places with H on the B of BH3.", "about": "One reaction of two uncharged molecules in the gas. The first is a precursor for atomic layer or chemical vapour deposition, a fragment of one or the product of its earlier exchanges, and the other a co-reactant, etchant, by-product or radical that it may meet. Such reactions run where doses overlap, and are only analogues of those on a surface. The reaction was listed by rule, so the same pair may react faster in another way, and its molecules may never have been made. Each is taken as a monomer, though some, such as BH3 and many of Al's, dimerise. Formulas show which atoms are joined, and no multiple bonds.", "method": {"program": "PySCF 2.15.1, in Gaussian basis sets with density fitting. Elements beyond Kr have scalar-relativistic core potentials, and lighter ones no relativity.", "search": "The learned potential OrbMol-v2 searched each molecule's shapes, conformers and spins. It sought the path from random guesses with the bonds half made, and by drawing the free molecules together, and followed each saddle down on both sides. Isomers of one complex are taken to interconvert freely.", "structures": "The lowest few forms of each molecule and the lowest path's saddles were relaxed in ωB97X-D3(BJ), in def2-TZVP with def2-SVP on C and H. So were that path's intermediates, and the reactants' complex and the deepest one where the potential binds them by over 34 kJ/mol, in one whole spin. That functional also gave the harmonic vibrations (by finite differences), the dipoles, the Mayer bond orders and the Hirshfeld charges, whose free atoms are spherical, spin-restricted Hartree–Fock ones. A structure that is marked as repeated is ωB97X-V's instead, as are its vibrations.", "energies": "Single points on those structures in def2-TZVPD, with no counterpoise correction. ωB97M-V is the main method, and each molecule has the spin that is lowest in it. Open shells are unrestricted, and so is a singlet saddle, pair's complex or molecule with a partly filled d shell, where ωB97X-D3(BJ) finds that lower. Those states were tested for stability only in that functional, from which the others start. The d⁰ molecules of Cr, Ru and Os were tested too, unless a doubt says otherwise, but are taken as open shells only where all four functionals prefer that by 8 kJ/mol or more, since exact exchange favours it. Other singlet molecules are restricted and untested. r²SCAN has no exact exchange, and usually puts barriers too low. Spin–orbit coupling is left out, but for the levels of free O, OH and halogen atoms, which are from separate first-order PBE0 runs in our DFT code.", "CCSD(T)": "On restricted Hartree–Fock orbitals with a frozen core, in def2-TZVPP, plus MP2's change on going to def2-QZVPP. It isn't extrapolated to a complete basis. Transition metals' outer s and p shells, and the d shells of Ga to Br and In to I, are correlated in these valence bases with no counterpoise correction, which overbinds their saddles and complexes (by up to 26 kJ/mol, or 39%, in a few tests in MP2).", "thermal_terms": "Ideal gases at 1 bar, of rigid rotors with unscaled harmonic vibrations, each in one conformer. The entropy of modes under about 100 cm⁻¹ is damped by Grimme's formula. All the methods share these terms.", "rates": "Transition-state theory from the free reactants over each saddle, with Eckart's tunnelling. That is in series with their meeting, as hard spheres 5 Å across, and with the products' parting, by detailed balance with such a meeting (or for a single product, with its falling apart at kT/h). They're forward rates, in the limit of high pressure, with any complex in a steady state. An error of 10 kJ/mol changes one eightfold at 300 °C. The shared entropies' error can be tenfold too, and isn't in the spread."}, "known_errors": ["Against measurements on small molecules, ωB97M-V missed three of our five marks. Its reaction enthalpies are off by 7 kJ/mol on average (8%) in 27 cases with no transition metal, which passed, and by 20 (24%) in 14 with one, which missed. Its 16 rates of abstraction are off threefold on average, which passed. Its 12 other rates are off twentyfold, and their changes between like cases by 106%, which missed. The worst are its only two of transition metals: Ti(NMe2)4 with NH3 is ten million times too slow, for no known reason, and Fe(CO)4 with H2, which changes spin, 20,000 times too fast. Its 20 activation energies are off by 7 kJ/mol (42%), which missed. In that order CCSD(T), which lacks that Ti case, is off by 6%, 16%, elevenfold, eightfold and 21%. Four more cases have no calculated rate. Nearly all the rates are of silanes and germanes, and none is of Mo, W, Ru, Rh or Ir, nor of an exchange between centres, a silylation, an addition to an oxo or a transfer of O.", "In 47 random cases with a rate, most of them small, a separate search from other random starts gave one over ten times higher in 1 (2%), by 300,000 times, and over ten times lower in 2.", "DFT refines only the potential's lowest saddle for a stage, unless that fails. "], "molecules": {"WF6": {"spin": "singlet", "reacting_bonds": ["W–F 1.84 Å, order 1.09"], "charges_e": ["W +0.99"], "dipole_D": 0.0, "symmetry_number": 24}, "BH3": {"spin": "singlet", "reacting_bonds": ["B–H 1.20 Å, order 0.98"], "charges_e": ["B +0.18"], "dipole_D": 0.0, "symmetry_number": 6}, "WHF5": {"spin": "singlet", "reacting_bonds": ["W–H 1.71 Å, order 0.95"], "charges_e": ["W +0.91"], "dipole_D": 0.73, "symmetry_number": 1}, "BH2F": {"spin": "singlet", "reacting_bonds": ["B–F 1.32 Å, order 1.21"], "charges_e": ["B +0.26"], "dipole_D": 0.79, "symmetry_number": 2}}, "reaction_enthalpy_at_298_K_kJ_mol": {"ωB97M-V": 20.1, "PW6B95-D3(BJ)": 17.6, "PBE0-D3(BJ)": 20.4, "r²SCAN-D4": 34.9, "CCSD(T)": 19.3, "range": "17.3 kJ/mol, 77% of their mean size", "signs": "agree"}, "of_which_zero_point_kJ_mol": 3.9, "reaction_entropy_at_298_K_J_mol_K": 51.1, "ωB97M-V_reaction_free_energy_at_1_bar_kJ_mol": {"100 °C": 1.3, "200 °C": -3.0, "300 °C": -7.2, "400 °C": -11.2}, "paths": [{"whole_spin": "singlet", "tries": 192, "path": "The lowest found. A lower one may exist.", "stages": [{"saddle_between": "the reactants' complex and an intermediate with both the old and the new bonds, by descents in DFT", "imaginary_mode_cm-1": "224i", "enthalpy_over_the_free_reactants_at_298_K_kJ_mol": {"ωB97M-V": 30.8, "PW6B95-D3(BJ)": 26.0, "PBE0-D3(BJ)": 27.3, "r²SCAN-D4": 22.3, "CCSD(T)": 30.9, "range": "8.6 kJ/mol, 31% of their mean size", "signs": "agree"}, "of_which_zero_point_kJ_mol": 11.1, "entropy_at_298_K_J_mol_K": -121.3, "parting": ["W–F 1.91 Å, order 0.80", "B–H 1.21 Å, order 0.88"], "forming": ["W–H 2.63 Å, order 0.10", "B–F 1.87 Å, order 0.27"], "charge_on_the_first_reactants_atoms_e": 0.17, "structure_Å": "W 0.00 0.00 0.00; F 1.65 -0.26 0.74; F 0.32 1.84 0.38; F -0.87 0.12 1.61; F -1.40 0.63 -0.98; F 0.69 -0.66 -1.57; F -0.61 -1.72 0.18; B 1.32 2.58 -1.02; H 2.29 2.89 -0.40; H 0.53 3.39 -1.39; H 1.37 1.54 -1.64"}, {"repeated": "So it was repeated in ωB97X-V, which gave any structure and vibrations here.", "saddle_between": "an intermediate with both the old and the new bonds and the products' complex, by descents in DFT", "imaginary_mode_cm-1": "119i", "enthalpy_over_the_free_reactants_at_298_K_kJ_mol": {"ωB97M-V": 18.8, "PW6B95-D3(BJ)": 11.4, "PBE0-D3(BJ)": 16.2, "r²SCAN-D4": 22.7, "CCSD(T)": 18.4, "range": "11.3 kJ/mol, 65% of their mean size", "signs": "agree"}, "of_which_zero_point_kJ_mol": 11.7, "entropy_at_298_K_J_mol_K": -118.0, "parting": ["W–F 2.62 Å, order 0.11", "B–H 2.01 Å, order 0.09"], "forming": ["W–H 1.72 Å, order 0.84", "B–F 1.36 Å, order 1.01"], "charge_on_the_first_reactants_atoms_e": -0.06, "structure_Å": "W 0.00 0.00 0.00; F 0.55 -0.22 -1.75; F -1.74 0.03 -0.57; F 1.56 0.96 0.13; F -0.19 -1.83 0.07; F 0.31 -0.33 1.80; F -0.34 2.22 -1.34; B -0.81 3.00 -0.33; H -0.69 1.35 0.81; H -0.01 3.64 0.29; H -2.00 3.07 -0.21"}], "lowest_complexes_found": [{"what": "the products' complex", "enthalpy_over_the_free_reactants_at_298_K_kJ_mol": {"ωB97M-V": -25.9, "PW6B95-D3(BJ)": -44.0, "PBE0-D3(BJ)": -48.0, "r²SCAN-D4": -41.0, "range": "22.1 kJ/mol, 56% of their mean size", "signs": "agree"}, "entropy_at_298_K_J_mol_K": -128.0, "parting": ["W–F 3.35 Å, order 0.03", "B–H 1.33 Å, order 0.47"], "forming": ["W–H 1.86 Å, order 0.46", "B–F 1.34 Å, order 1.16"], "other_bonds_between_the_two": ["W–B 2.48 Å, order 0.39", "W–H 1.86 Å, order 0.46"], "charge_on_the_first_reactants_atoms_e": -0.04}, {"what": "an intermediate with both the old and the new bonds", "enthalpy_over_the_free_reactants_at_298_K_kJ_mol": {"ωB97M-V": -12.1, "PW6B95-D3(BJ)": -25.4, "PBE0-D3(BJ)": -23.3, "r²SCAN-D4": -24.5, "range": "13.3 kJ/mol, 62% of their mean size", "signs": "agree"}, "entropy_at_298_K_J_mol_K": -135.3, "parting": ["W–F 2.10 Å, order 0.47", "B–H 1.32 Å, order 0.48"], "forming": ["W–H 1.87 Å, order 0.47", "B–F 1.49 Å, order 0.65"], "other_bonds_between_the_two": ["W–B 2.60 Å, order 0.23"], "charge_on_the_first_reactants_atoms_e": 0.08}]}], "rates": {"°C": [100, 200, 300, 400], "log10_rate_constant_cm3_per_molecule_and_s": {"ωB97M-V": [-17.1, -16.1, -15.5, -15.0], "PW6B95-D3(BJ)": [-16.5, -15.6, -15.0, -14.6], "PBE0-D3(BJ)": [-16.6, -15.8, -15.2, -14.7], "r²SCAN-D4": [-16.2, -15.4, -14.9, -14.5], "CCSD(T)": [-17.1, -16.1, -15.5, -15.0], "range": [0.9, 0.7, 0.6, 0.5]}, "ωB97M-V_log10_chance_per_collision": [-7.9, -7.0, -6.3, -5.9], "ωB97M-V_limited_at_300_°C_by": "a saddle", "ωB97M-V_tunnelling_factor_at_the_highest_saddle": [1.0, 1.0, 1.0, 1.0]}, "run_times": ["search over shapes, conformers and spins, with the learned potential OrbMol-v2, 4 runs (4 to 7 atoms): 12 to 25 s each on 4 vCPUs (AMD EPYC, Intel Xeon).", "ωB97X-D3(BJ) relaxations and vibrations, and single points in four functionals, in PySCF, 2 runs (7 atoms): 213 to 278 s each on 8 vCPUs (AMD EPYC, Intel Xeon).", "ωB97X-D3(BJ) relaxations and vibrations, and single points in four functionals, in PySCF, 2 runs (4 atoms): 14 to 30 s each on 4 vCPUs (AMD EPYC).", "search for a reaction's path, with the learned potential OrbMol-v2, 2 runs (11 atoms): 255 to 404 s each on 16 vCPUs (AMD EPYC).", "ωB97X-D3(BJ) saddle search and vibrations, and single points in four functionals, in PySCF, 2 runs (11 atoms): 1,716 to 4,733 s each on 8 vCPUs (AMD EPYC).", "ωB97X-V saddle search and vibrations, and single points in four functionals, in PySCF (11 atoms): 2,076 s on 32 vCPUs (Intel Xeon).", "ωB97X-D3(BJ) relaxation of a complex, its vibrations, and single points in four functionals, in PySCF, 2 runs (11 atoms): 863 to 971 s each on 8 vCPUs (AMD EPYC).", "CCSD(T) in a triple-zeta basis, and MP2 in that and a quadruple-zeta one, in PySCF, 3 runs (7 to 11 atoms): 630 to 2,814 s each on 16 vCPUs (AMD EPYC).", "CCSD(T) in a triple-zeta basis, and MP2 in that and a quadruple-zeta one, in PySCF, 2 runs (4 atoms): 5 to 11 s each on 4 vCPUs (AMD EPYC).", "CCSD(T) in a triple-zeta basis, and MP2 in that and a quadruple-zeta one, in PySCF (7 atoms): 506 s on 8 vCPUs (Intel Xeon)."]}